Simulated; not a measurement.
{"material": "F-43m AlSb(110) on P4₂/nmc ZrO₂(100)", "family": "junctions of semiconductors and insulators", "design": {"substrate": "ZrO2 P4_2/nmc", "film": "AlSb", "fit": 1}, "method": "One abrupt interface between two stoichiometric slabs in vacuum, at 0 K, with the film strained to the substrate. Each crystal was relaxed beforehand in r²SCAN+rVV10 in VASP. The learned potential PET-MAD ranked its faces and endings, and with D3 chose the arrangement, and but for a ferromagnet set the film's thinning and inner displacements and each slab's far face, which DFT holds as they are. r²SCAN+rVV10 in our DFT code (PAW, 480 eV, dipole correction) relaxed up to 6 Å on each side of the interface, and the same atoms of each slab alone, for up to three pairs of endings. The values are those of the pair with the highest work of separation less what its two cuts cost in the potential. Band edges are those of the unstrained bulk crystals in HSE06, plus any spin–orbit shift from r²SCAN in VASP, lined up by the atoms' potentials in each slab's middle, and followed to the interface along any field there.", "check_against_measurements": {"summary": "The valence offsets were compared with published measurements on 103 pairs, whatever face was measured, and the conduction offsets on 40, many of them derived from measured gaps. They were 0.91 and 0.93 eV off (root mean square). Half of the valence offsets were within 0.38 eV, but 19 missed by over 1 eV, and the worst by 3.9 eV. Sorted afterwards, those with a face that is said to be made neutral by a partly filled plane, or with a warning of a field, did no better than predicting no change, and those with a gap of over 6 eV were about 1.2 eV off. The work and the dipole are unchecked. About a fifth of the library was added after this comparison: most of its magnets, ordered alloys and semimetals, every crystal of over 24 atoms, and those with Pr, Nd or a noble gas.", "properties": {"valence offset": {"bar": "missed, with a mean error in a change of 0.92 eV, against a bar of 0.35 and 1.76 for predicting no change", "least_change_taken_as_resolved": "0.95 eV"}, "conduction offset": {"bar": "missed, with a mean error in a change of 0.70 eV, against a bar of 0.35 and 1.42 for predicting no change", "least_change_taken_as_resolved": "0.95 eV"}}}, "warnings": ["Nothing tests whether the two crystals would react, or whether this interface could be grown. Other faces, endings or oxygen contents can give very different values."], "caution": "Some of these results are doubtful; see the notes after them.", "substrate": {"formula": "ZrO2", "space_group": "P4_2/nmc", "lattice_lengths_A": [3.596, 3.596, 5.201], "face": "(100)", "cells_in_the_ending": 1, "outer_planes_before_relaxing": "ZrO₂, ZrO₂ at 1.8 Å", "hse06_gap_eV": 5.69, "spin_orbit_coupling_included": true, "bare_ionisation_energy_eV": 7.11, "bare_electron_affinity_eV": 1.42}, "film": {"formula": "AlSb", "space_group": "F-43m", "lattice_lengths_A": [6.165, 6.165, 6.165], "face": "(110)", "cells_in_the_ending": 1, "outer_planes_before_relaxing": "AlSb, AlSb at 2.2 Å", "hse06_gap_eV": 1.55, "spin_orbit_coupling_included": true, "bare_ionisation_energy_eV": 5.18, "bare_electron_affinity_eV": 3.62}, "fit": "2 cells of AlSb(110) on 3 of ZrO₂(100), with [001] along [011], in 56.1 Å² and 143 atoms; the film is strained by +3.3% and +1.0% in the plane and −1.3% along its normal", "values": {"valence_offset_eV": 4.41, "conduction_offset_eV": 0.28, "work_of_separation_J_per_m2": 1.12, "shortest_distance_across_A": 1.76, "interface_dipole_eV": 2.48, "alignment": "staggered (type II), with the lower conduction edge in ZrO₂ and the higher valence edge in AlSb"}, "standard_errors": {}, "definitions": {"valence_offset_eV": "The film's valence edge less the substrate's.", "conduction_offset_eV": "The film's conduction edge less the substrate's.", "work_of_separation_J_per_m2": "The energy to part the interface into two relaxed slabs, with the film still strained.", "shortest_distance_across_A": "The shortest distance between an atom of the substrate and one of the film.", "interface_dipole_eV": "How far joining raises the film's levels against the substrate's, from where a common vacuum level puts them."}, "search": ["the learned potential PET-MAD, with D3's dispersion, relaxed 32 placings, and has a work of separation of 1.21 J/m² for this one", "ZrO₂ ends, before relaxing and in one cell of its face, in ZrO₂, ZrO₂ at 1.8 Å", "AlSb ends, before relaxing and in one cell of its face, in AlSb, AlSb at 2.2 Å"], "other_endings": [], "bonding": "shortest distance across 1.76 Å (Al–O, the film's atom first); contacts within 1.17 times their covalent radii and 0.7 Å of both atoms' shortest: Al–O 3.6 per nm² at 1.76–1.82 Å, Sb–Zr 3.6 per nm² at 2.95–3.10 Å", "structure": {"cell_A": [[3.596, 5.201, 0.0], [-7.192, 5.201, 0.0], [0.0, 0.0, 56.0]], "symbols": "Zr O O Zr O O Zr O O Zr O O Zr O O Zr O O Zr O O Zr O O Zr O O Zr O O Zr O O Zr O O Zr O O Zr O O Zr O O Zr O O Zr O O Zr O O Zr O O Zr O O Zr O O Zr O O Zr O O Zr O O Zr O O Zr O O Zr O O Zr O O Zr O O Zr O O Zr O O Zr O O Zr O O Al Sb Al Sb Al Sb Al Sb Al Sb Al Sb Al Sb Al Sb Al Sb Al Sb Al Sb Al Sb Al Sb Al Sb Al Sb Al Sb Al Sb Al Sb Al Sb Al Sb Al Sb Al Sb", "substrate_atoms": 99, "positions_from_the_learned_potential_A": [[-3.6, 7.31, 7.18], [-1.8, 6.18, 6.84], [-1.8, 8.63, 6.89], [-1.8, 4.76, 8.44], [-3.59, 5.95, 8.7], [-3.6, 8.59, 8.73], [-3.59, 7.75, 10.66], [-1.8, 6.8, 10.66], [-5.4, 4.19, 10.51], [-1.8, 5.2, 12.35], [-3.6, 6.24, 12.35], [-3.6, 8.84, 12.35], [-3.6, 7.8, 14.15], [-1.8, 6.76, 14.15], [-5.39, 4.16, 14.15], [-1.8, 5.2, 15.94], [-3.6, 6.24, 15.94], [-3.6, 8.84, 15.94], [-3.6, 7.8, 17.74], [-1.8, 6.76, 17.74], [-5.39, 4.16, 17.74], [-1.8, 5.2, 19.54], [-3.6, 6.24, 19.54], [-3.6, 8.84, 19.54], [-3.69, 7.74, 21.25], [-1.83, 6.73, 21.43], [-5.16, 4.13, 21.34], [-1.79, 5.22, 23.06], [-3.75, 6.35, 23.16], [-3.52, 8.95, 22.9], [-3.54, 7.79, 24.67], [-1.85, 6.41, 24.84], [-1.88, 9.02, 24.83], [-0.0, 2.11, 7.18], [-5.39, 6.18, 6.84], [1.8, 3.43, 6.89], [-5.39, 4.76, 8.44], [0.0, 0.75, 8.7], [-0.0, 3.39, 8.73], [0.0, 2.55, 10.66], [-5.39, 6.8, 10.66], [1.8, 4.19, 10.51], [-5.39, 5.2, 12.35], [0.0, 1.04, 12.35], [0.0, 3.64, 12.35], [0.0, 2.6, 14.15], [-5.39, 6.76, 14.15], [1.8, 4.16, 14.15], [-5.39, 5.2, 15.94], [0.0, 1.04, 15.94], [0.0, 3.64, 15.94], [0.0, 2.6, 17.74], [-5.39, 6.76, 17.74], [1.8, 4.16, 17.74], [-5.39, 5.2, 19.54], [0.0, 1.04, 19.54], [0.0, 3.64, 19.54], [0.02, 2.7, 21.37], [-5.45, 6.75, 21.26], [1.66, 4.19, 21.42], [-5.34, 4.98, 23.15], [0.26, 1.06, 23.42], [-0.4, 3.62, 23.26], [0.18, 2.56, 25.03], [-4.91, 6.75, 25.79], [1.88, 3.79, 24.62], [-0.0, 7.31, 7.18], [1.8, 6.18, 6.84], [-1.8, 3.43, 6.89], [1.8, 4.76, 8.44], [0.0, 5.95, 8.7], [-3.6, 3.39, 8.73], [0.0, 7.75, 10.66], [-1.8, 1.6, 10.66], [-1.8, 4.19, 10.51], [1.8, 5.2, 12.35], [0.0, 6.24, 12.35], [-3.6, 3.64, 12.35], [-3.6, 2.6, 14.15], [-1.8, 1.56, 14.15], [-1.8, 4.16, 14.15], [1.8, 5.2, 15.94], [0.0, 6.24, 15.94], [-3.6, 3.64, 15.94], [-3.6, 2.6, 17.74], [-1.8, 1.56, 17.74], [-1.8, 4.16, 17.74], [1.8, 5.2, 19.54], [0.0, 6.24, 19.54], [-3.6, 3.64, 19.54], [-3.53, 2.59, 21.31], [-1.7, 1.56, 21.43], [-1.87, 4.14, 21.27], [1.96, 5.32, 23.26], [0.02, 6.21, 23.04], [-3.41, 3.69, 23.28], [-0.17, 7.56, 24.81], [-1.86, 1.67, 24.75], [-0.61, 3.94, 26.13], [-1.47, 3.05, 48.39], [-0.4, 0.73, 49.16], [2.41, 4.75, 46.89], [-0.29, 4.78, 46.79], [-1.21, 3.41, 44.65], [-0.32, 0.83, 44.68], [2.39, 4.72, 42.51], [-0.31, 4.75, 42.51], [-1.21, 3.42, 40.36], [-0.31, 0.85, 40.36], [2.39, 4.72, 38.21], [-0.31, 4.75, 38.21], [-1.21, 3.42, 36.06], [-0.31, 0.85, 36.06], [2.39, 4.72, 33.91], [-0.31, 4.75, 33.91], [-1.23, 3.4, 31.77], [-0.28, 0.85, 31.78], [2.41, 4.68, 29.63], [-0.26, 4.81, 29.73], [-1.18, 3.38, 27.7], [-0.4, 0.76, 27.52], [-5.07, 5.65, 48.39], [-4.0, 3.33, 49.16], [-1.19, 7.35, 46.89], [-3.88, 7.38, 46.79], [-4.81, 6.01, 44.65], [-3.91, 3.43, 44.68], [-1.21, 7.32, 42.51], [-3.9, 7.35, 42.51], [-4.8, 6.02, 40.36], [-3.9, 3.45, 40.36], [-1.21, 7.32, 38.21], [-3.9, 7.35, 38.21], [-4.8, 6.02, 36.06], [-3.9, 3.45, 36.06], [-1.21, 7.32, 33.91], [-3.9, 7.35, 33.91], [-4.77, 6.05, 31.69], [-3.92, 3.47, 31.78], [-1.21, 7.33, 29.61], [-3.89, 7.33, 29.49], [-4.99, 5.93, 27.39], [-3.81, 3.48, 27.58]], "relaxed_positions_A": [[-3.6, 7.31, 7.18], [-1.8, 6.18, 6.84], [-1.8, 8.63, 6.89], [-1.8, 4.76, 8.44], [-3.59, 5.95, 8.7], [-3.6, 8.59, 8.73], [-3.59, 7.75, 10.66], [-1.8, 6.8, 10.66], [-5.4, 4.19, 10.51], [-1.8, 5.2, 12.35], [-3.6, 6.24, 12.35], [-3.6, 8.84, 12.35], [-3.6, 7.8, 14.15], [-1.8, 6.76, 14.15], [-5.39, 4.16, 14.15], [-1.8, 5.2, 15.94], [-3.6, 6.24, 15.94], [-3.6, 8.84, 15.94], [-3.6, 7.8, 17.74], [-1.8, 6.76, 17.74], [-5.39, 4.16, 17.74], [-1.8, 5.2, 19.54], [-3.6, 6.24, 19.54], [-3.6, 8.84, 19.54], [-3.7, 7.75, 21.28], [-1.84, 6.75, 21.41], [-5.16, 4.16, 21.35], [-1.79, 5.24, 23.06], [-3.77, 6.38, 23.15], [-3.51, 8.97, 22.92], [-3.55, 7.8, 24.69], [-1.86, 6.42, 24.82], [-1.87, 9.02, 24.83], [-0.0, 2.11, 7.18], [-5.39, 6.18, 6.84], [1.8, 3.43, 6.89], [-5.39, 4.76, 8.44], [0.0, 0.75, 8.7], [-0.0, 3.39, 8.73], [0.0, 2.55, 10.66], [-5.39, 6.8, 10.66], [1.8, 4.19, 10.51], [-5.39, 5.2, 12.35], [0.0, 1.04, 12.35], [0.0, 3.64, 12.35], [0.0, 2.6, 14.15], [-5.39, 6.76, 14.15], [1.8, 4.16, 14.15], [-5.39, 5.2, 15.94], [0.0, 1.04, 15.94], [0.0, 3.64, 15.94], [0.0, 2.6, 17.74], [-5.39, 6.76, 17.74], [1.8, 4.16, 17.74], [-5.39, 5.2, 19.54], [0.0, 1.04, 19.54], [0.0, 3.64, 19.54], [0.01, 2.72, 21.42], [-5.45, 6.77, 21.22], [1.68, 4.2, 21.41], [-5.34, 4.99, 23.17], [0.26, 1.1, 23.35], [-0.42, 3.65, 23.27], [0.18, 2.56, 25.07], [-4.94, 6.76, 25.78], [1.86, 3.79, 24.58], [-0.0, 7.31, 7.18], [1.8, 6.18, 6.84], [-1.8, 3.43, 6.89], [1.8, 4.76, 8.44], [0.0, 5.95, 8.7], [-3.6, 3.39, 8.73], [0.0, 7.75, 10.66], [-1.8, 1.6, 10.66], [-1.8, 4.19, 10.51], [1.8, 5.2, 12.35], [0.0, 6.24, 12.35], [-3.6, 3.64, 12.35], [-3.6, 2.6, 14.15], [-1.8, 1.56, 14.15], [-1.8, 4.16, 14.15], [1.8, 5.2, 15.94], [0.0, 6.24, 15.94], [-3.6, 3.64, 15.94], [-3.6, 2.6, 17.74], [-1.8, 1.56, 17.74], [-1.8, 4.16, 17.74], [1.8, 5.2, 19.54], [0.0, 6.24, 19.54], [-3.6, 3.64, 19.54], [-3.53, 2.6, 21.34], [-1.71, 1.57, 21.4], [-1.86, 4.15, 21.27], [1.95, 5.35, 23.27], [0.02, 6.23, 23.01], [-3.41, 3.71, 23.28], [-0.18, 7.57, 24.84], [-1.86, 1.68, 24.73], [-0.59, 3.94, 26.15], [-1.44, 3.04, 48.41], [-0.37, 0.73, 49.18], [2.44, 4.74, 46.91], [-0.25, 4.78, 46.81], [-1.18, 3.41, 44.68], [-0.28, 0.83, 44.7], [2.42, 4.72, 42.53], [-0.27, 4.75, 42.53], [-1.17, 3.42, 40.38], [-0.27, 0.85, 40.38], [2.42, 4.72, 38.23], [-0.27, 4.75, 38.23], [-1.17, 3.42, 36.08], [-0.27, 0.85, 36.08], [2.42, 4.72, 33.93], [-0.27, 4.75, 33.93], [-1.19, 3.41, 31.81], [-0.24, 0.86, 31.8], [2.44, 4.69, 29.7], [-0.23, 4.79, 29.73], [-1.15, 3.37, 27.72], [-0.42, 0.7, 27.48], [-5.03, 5.65, 48.41], [-3.96, 3.33, 49.18], [-1.15, 7.35, 46.91], [-3.85, 7.38, 46.81], [-4.77, 6.01, 44.68], [-3.88, 3.43, 44.7], [-1.17, 7.32, 42.53], [-3.87, 7.35, 42.53], [-4.77, 6.02, 40.38], [-3.87, 3.45, 40.38], [-1.17, 7.32, 38.23], [-3.87, 7.35, 38.23], [-4.77, 6.02, 36.08], [-3.87, 3.45, 36.08], [-1.17, 7.32, 33.93], [-3.87, 7.35, 33.93], [-4.74, 6.04, 31.73], [-3.88, 3.46, 31.78], [-1.19, 7.32, 29.64], [-3.88, 7.33, 29.5], [-4.99, 5.95, 27.41], [-3.79, 3.48, 27.57]], "largest_force_eV_per_A": 0.021}, "notes_on_the_results": {"known_limit": "The crystals have begun to react or mix, which the values include, where atoms have lost at least half of their shortest bonds to their own crystal and are bonded to the other: 1 O of ZrO₂ (from Zr to Al). Our DFT code often warns that a k-mesh, which is shifted off Γ, lacks the crystal's symmetry. For 107 bulk crystals with that warning, the HSE06 gaps were within 0.1 eV of VASP's. Its effect on the slabs is untested.", "warnings": ["The interface has rearranged, moving an atom of O in ZrO₂ by 1.7 Å. The work includes that, and another search could end elsewhere."]}, "run_times": ["structure search with the learned potential PET-MAD and D3 (143 atoms): 425 s on 16 vCPUs (AMD EPYC).", "r²SCAN+rVV10 potentials and edges of a bulk crystal in our DFT code, 2 runs (2 to 6 atoms): 4 to 8 s each on 16 vCPUs (AMD EPYC).", "HSE06 band edges of a bulk crystal in our DFT code, 2 runs (2 to 6 atoms): 6 to 15 s each on 16 vCPUs (AMD EPYC).", "r²SCAN+rVV10 relaxation of a slab in our DFT code, 3 runs (44 to 143 atoms): 42 to 341 s each on 16 vCPUs (AMD EPYC).", "r²SCAN+rVV10 single point of a slab in our DFT code, 3 runs (44 to 143 atoms): 26 to 222 s each on 16 vCPUs (AMD EPYC)."]}